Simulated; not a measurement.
{"formula": "BaTeF", "space_group": "C2/m", "property": "lattice thermal conductivity", "of": {"temperature_K": 300}, "method": {"name": "the phonons' Boltzmann equation with three-phonon, four-phonon and isotope scattering, and wave-like tunnelling between branches, on forces from r²SCAN+rVV10", "program": "The DFT code, phono3py 4.13 and FourPhonon 1.3, with our own scripts for the force constants", "known_error": "In our test of r²SCAN near 300 K on 44 crystals that are bonded in three dimensions, it lay typically 13% above single crystals' measured values and 50% above polycrystals', and one in ten was off by a factor of 2."}, "notes": ["The crystal is taken as perfectly ordered, and any mixing of its elements on one kind of site, as in a solid solution, would usually lower the conductivity, and greatly if their masses differ widely.", "The conductivity is a mean over directions, for the perfect lattice as it is at 0 K, whether or not that survives to this temperature.", "The force constants were fitted to the forces in 244 randomly displaced supercells, with Born charges found by perturbation theory with r²SCAN.", "The strongest bonds set the cubic forces' share, which says little of a loosely held atom.", "The carriers' medians are weighted by the heat that each mode carries, and that of the free path needn't be the product of the other two. These medians follow whichever modes still carry the heat, so more scattering can raise them.", "Branches are counted from the lowest at each wavevector.", "The phonons' mesh has 2,178 wavevectors, and a listed mode's share of the heat is that of all its equivalent wavevectors together. The modes nearest Γ also stand for the longer waves that the mesh misses, so their shares, and those of the lowest frequencies, depend on the mesh.", "Tunnelling between branches is in the conductivity, and is left out of the shares of the heat and of the medians.", "Wavevectors q are in the reciprocal axes of the conventional cell.", "The values leave out spin–orbit coupling.", "The remaining notes are on the crystal's structure and ground state.", "The gap in r²SCAN+rVV10 is typically 20 to 30% too narrow, by our tests."], "structure": {"cell": {"a": 6.552, "b": 6.622, "c": 7.82, "beta": 102.62}, "sites": [["Ba", "4i", 0.2177, 0, 0.8233], ["Te", "4i", 0.332, 0, 0.3616], ["F", "4g", 0, 0.2354, 0]], "relaxed_in": "r²SCAN+rVV10", "starting_structure": "a guess, made by putting other elements into another crystal's structure, and relaxing or resizing it with learned potentials"}, "values": {"conductivity_W_per_m_K": 1.8, "conductivity_by_axis_W_per_m_K": {"a": 2.0, "b": 2.3, "c": 1.2}, "isotopically_pure_conductivity_W_per_m_K": 1.9, "conductivity_in_100_nm_grains_W_per_m_K": 1.4, "conductivity_by_axis_within_one_100_nm_grain_W_per_m_K": {"a": 1.5, "b": 1.9, "c": 0.95}, "frequency_below_which_heat_is_carried_in_100_nm_grains_cm-1": {"50%": 48, "90%": 98}, "percent_of_heat_by_the_lowest_three_branches_in_100_nm_grains": 63, "lattice_thermal_diffusivity_mm2_per_s": 1.3, "isochoric_heat_capacity_MJ_per_m3_K": 1.44, "heat_carriers": {"median_free_path_nm": 15, "median_speed_km_per_s": 1.8, "median_lifetime_ps": 7.8, "percent_of_heat_capacity_that_carries_half_the_heat": 2.0}, "frequency_below_which_heat_is_carried_cm-1": {"50%": 41, "90%": 91}, "percent_of_heat_by_frequency_cm-1": {"0 to 20": 20, "20 to 40": 28, "40 to 60": 23, "60 to 80": 15, "80 to 100": 6, "100 to 120": 2, "120 to 140": 1, "over 140": 5}, "percent_of_heat_by_branch": {"1": 22, "2": 22, "3": 25, "4": 6, "5": 7, "6": 4, "7 to 18": 13}, "modes_that_carry_the_most_heat": [{"branch": 3, "at": "q = (1/11, 1/11, 0)", "equivalent_wavevectors": 4, "frequency_cm-1": 23, "speed_km_per_s": 3.5, "lifetime_ps": 38, "percent_of_heat": 1.9}, {"branch": 3, "at": "q = (0, 0, 1/9)", "equivalent_wavevectors": 2, "frequency_cm-1": 13, "speed_km_per_s": 2.9, "lifetime_ps": 74, "percent_of_heat": 1.6}, {"branch": 1, "at": "q = (0, 1/11, 0)", "equivalent_wavevectors": 2, "frequency_cm-1": 9, "speed_km_per_s": 1.9, "lifetime_ps": 180, "percent_of_heat": 1.5}, {"branch": 3, "at": "q = (1/11, 0, 0)", "equivalent_wavevectors": 2, "frequency_cm-1": 18, "speed_km_per_s": 3.7, "lifetime_ps": 40, "percent_of_heat": 1.3}, {"branch": 3, "at": "q = (0, 1/11, 0)", "equivalent_wavevectors": 2, "frequency_cm-1": 18, "speed_km_per_s": 3.8, "lifetime_ps": 36, "percent_of_heat": 1.3}, {"branch": 1, "at": "q = (1/11, 0, 0)", "equivalent_wavevectors": 2, "frequency_cm-1": 9, "speed_km_per_s": 1.8, "lifetime_ps": 150, "percent_of_heat": 1.2}, {"branch": 3, "at": "q = (0, 1/11, 1/9)", "equivalent_wavevectors": 4, "frequency_cm-1": 24, "speed_km_per_s": 3.6, "lifetime_ps": 21, "percent_of_heat": 1.1}, {"branch": 3, "at": "q = (1/11, 1/11, −1/9)", "equivalent_wavevectors": 4, "frequency_cm-1": 26, "speed_km_per_s": 3.4, "lifetime_ps": 21, "percent_of_heat": 1.0}], "heat_capacity_weighted_anharmonic_linewidth_percent_of_frequency": 3.1, "cubic_forces_at_classical_thermal_displacements_percent_of_harmonic": 23, "four_phonon_percent_of_heat_carrying_phonons_scattering": 10, "tunnelling_percent_of_conductivity": 6}, "ground_state": {"method": "r²SCAN+rVV10", "program": "dft", "energy_above_hull_meV_per_atom": 30, "magnetic_order": "none"}, "notes_on_the_results": {"notes": ["The conductivity would be 12% higher without four-phonon scattering, and 1% lower in the relaxation-time approximation.", "Our own correction for the longest sound waves, which phono3py's mesh samples poorly, gives 8% of the conductivity.", "The grains' walls are taken to scatter every phonon. The conductivity in grains includes 0.11 W/(m K) of tunnelling, which was calculated again with the walls' scattering added to the modes' widths. The values by axis within one grain include tunnelling.", "Tunnelling isn't calculated again for the mean values without four-phonon scattering and with one isotope of each element, but is held at 0.10 W/(m K).", "By the fitted force constants, the lowest optical mode at Γ is 58 cm⁻¹, moving the atoms mostly along b, with 65% of its kinetic energy on Te and 34% on Ba; and the lowest mode of the waves that double the cell, at the zone-boundary point q = (1, 0, 0), is 35 cm⁻¹, moving the atoms mostly along b, with 72% of its kinetic energy on Te and 27% on Ba. Under 40 cm⁻¹ the fit can be off by tens of cm⁻¹, and can hide a weak instability. A mode can be low because its atoms are heavy, so these shares needn't show which atom is held most loosely.", "A separate calculation of its harmonic spectrum, by frozen waves, found no imaginary mode at its own wavevectors."]}, "run_times": {"this_property": ["Drawing of randomly displaced supercells: 1 s on 4 vCPUs (AMD EPYC).", "r²SCAN+rVV10 single point, 120 runs: from 4 s (30 atoms, 2×2×2 k-mesh) to 22 s (30 atoms, 3×3×3 k-mesh) on 16 vCPUs, summing to 17 min.", "r²SCAN+rVV10 single point, 128 runs: from 11 s (18 atoms, 12 k-points) to 35 s (24 atoms, 2×2×2 k-mesh) on 4 vCPUs, summing to 39 min.", "r²SCAN DFPT permittivity and Born charges with their ground state (6 atoms, 96 k-points, further k-points of its own for the field's response): 16 s on 16 vCPUs (AMD EPYC).", "phono3py and FourPhonon, phonon Boltzmann transport with three-phonon scattering and randomly sampled four-phonon processes, after a fit of force constants to given forces (6 atoms, 2,178 three-phonon q-points): 10 min on 16 vCPUs (AMD EPYC).", "Together these used 10 vCPU-hours."]}}